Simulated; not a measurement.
{"subject": "The ideal tensile strength of the Σ5 (210)[001] symmetric tilt boundary of Cu (fcc), with H as an interstitial", "series": ["Tensile strength of the Σ5 (210)[001] symmetric tilt boundary of Cu (fcc) with guests, at 7.0 atoms per nm²", "Tensile strength of grain boundaries of Cu (fcc) with H"], "method": "Plane-wave PAW DFT in VASP 6.6.1 (our patched build, which its runs name), at 0 K, without vibrations or spin–orbit coupling. A periodic bicrystal is stretched along its boundaries' normal, with its width held at the bulk's and no shear strain, and its atoms are relaxed at each step. The strength is the highest normal stress on that path. r²SCAN, PBEsol and RPBE each have a path of their own, on their own lattice and with their own random shaking. The cell is too small for a crack or a dislocation to start locally, so this is an ideal strength, far above a real one. The cell has 30 sites, is 3.6 Å across at its narrowest, and has two equivalent boundaries about 12 Å apart. Their starting form was proposed by a search on potentials, relaxed by DFT in our DFT code, and scaled to VASP's lattice. Strains count from that clean cell's height. Each boundary has one H atom for every 0.14 nm², started at the site that was lowest for it in a wider cell, though another may be lower at this coverage. Whether so much would gather there isn't tested. A large guest's path starts compressed, and that of a small one on a site may start stretched. The clean boundary is pulled in the same cell, which may be wider than its smallest repeat, and so weaker. The steps are of 3% strain, until the stress has fallen by a fifth, or for three steps after its highest. A bicrystal goes on past such a fall while it has slid more than it has opened, and for up to six steps after its highest while its stress is rising again. Two more, of 1.5% and 0.75%, then start from the highest point so far, and from any earlier peak that it fell a fifth from. Each step's start is shaken by 0.02 Å, and relaxed without symmetry, by an optimiser of ours, to 0.008 eV/Å, or until its stress is 30% under the highest. So a stress that is marked as not fully relaxed shows only where we stopped, and might have fallen to nothing. No test for saddles follows, and the highest point usually lies slightly past an instability. The datasets are Cu and H, the cutoff is 450 eV, and the Gaussian smearing is 0.15 eV. The bicrystal's mesh is 9×7×1. Stresses are corrected for the basis's own (Pulay) stress, which was found from the bulk's energies, and is +0.9 GPa in r²SCAN. The k-points that are listed for the lattice's runs are counted before the crystal's symmetry reduced them. The paths have no spin.", "known_errors": "In our tests, other shaking and a finer k-mesh changed 15 strengths of six boundaries by a median 2%, but one by over 10% (Cu with Bi), and moved Cu's stresses before the peak by up to 9% of its strength, and Al's by about 5%. Merely rerunning an Ir boundary that rearranges changed its strength by up to 12%. Doubling the cell's narrow side lowered the strength of Mo's Σ5 (310) by 11%, and made the Σ3 (111) of Mo and W give way sooner too, but didn't change that of NiAl's Σ5 (310). A second code, our DFT code, with the unstretched cell's height and shear relaxed, gave seven r²SCAN strengths from 5% lower to 0.5% higher. ", "lab_check": "This sort passed its lab check, of the sign of a guest's effect in metals, but with no margin. By the median of two or three boundaries, r²SCAN had the right sign for 36 of 37 pairs of guest and metal that mechanical tests find embrittled, and for 4 of 6 that they find strengthened. Three of those six changes are within 2% of zero, and it wrongly has Th weaken Ir by about 30%. Two more pairs had too few values. Most of the measurements are loose, and the strengths' sizes are unchecked.", "the_clean_boundary": {"strain_percent_and_stress_GPa": {"r²SCAN": [[0.0, 0.1], [3.0, 5.1], [6.0, 9.4], [9.0, 12.8], [12.0, 15.6], [15.0, 17.8], [16.5, 18.8], [17.25, 19.2], [18.0, 10.7, "not fully relaxed"]], "PBEsol": [[0.0, 0.2], [3.0, 5.4], [6.0, 9.8], [9.0, 13.3], [12.0, 16.2], [15.0, 18.5], [18.0, 20.2], [21.0, 21.4], [21.75, 14.6, "not fully relaxed"], [22.5, 15.1, "not fully relaxed"], [24.0, 14.5, "not fully relaxed"]], "RPBE": [[0.0, -0.2], [3.0, 3.8], [6.0, 7.1], [9.0, 9.7], [12.0, 11.7], [15.0, 13.4], [18.0, 14.8], [18.75, 9.6, "not fully relaxed"], [19.5, 9.9, "not fully relaxed"], [21.0, 9.8, "not fully relaxed"]]}, "strength_GPa": {"r²SCAN": 19.2, "PBEsol": 21.4, "RPBE": 14.8}, "r²SCAN_at_the_highest_stress": {"mean_sideways_stress_GPa": 13.2, "shear_stress_on_the_plane_GPa": 0.0}, "r²SCAN_structures": {"most_stretched_bond": {"atoms": "Cu–Cu", "length_A": {"at_0_percent": 2.66, "at_the_highest_stress": 3.28}, "its_nearer_atom_from_a_boundary_A": 0.0}, "roomiest_hole": {"at_0_percent": {"radius_to_the_nearest_nucleus_A": 2.0, "that_atom's_first_distance_from_a_boundary_A": 2}, "at_the_highest_stress": {"radius_to_the_nearest_nucleus_A": 2.3, "that_atom's_first_distance_from_a_boundary_A": 0}, "at_18_percent_not_fully_relaxed": {"radius_to_the_nearest_nucleus_A": 2.9, "that_atom's_first_distance_from_a_boundary_A": 2}}, "largest_sideways_slip_between_neighbours_A": {"at_the_highest_stress": 0.1, "at_18_percent_not_fully_relaxed": 0.7}}}, "the_boundary_with_H": {"strain_percent_and_stress_GPa": {"r²SCAN": [[0.0, -2.3], [3.0, 3.2], [6.0, 7.7], [9.0, 11.2], [12.0, 14.0], [12.75, 9.7, "not fully relaxed"], [13.5, 9.1, "not fully relaxed"], [15.0, 9.7, "not fully relaxed"]], "PBEsol": [[0.0, -2.1], [3.0, 3.6], [6.0, 8.3], [9.0, 12.1], [12.0, 15.0], [15.0, 17.0], [15.75, 10.0, "not fully relaxed"], [16.5, 11.6, "not fully relaxed"], [18.0, 12.3], [21.0, 13.9], [24.0, 14.9], [27.0, 15.7], [30.0, 11.9, "not fully relaxed"]], "RPBE": [[0.0, -1.8], [3.0, 2.4], [6.0, 5.8], [9.0, 8.5], [12.0, 10.6], [13.5, 11.3], [14.25, 8.4], [15.0, 7.3, "not fully relaxed"], [18.0, 8.7], [21.0, 9.8], [24.0, 10.6], [27.0, 7.2, "not fully relaxed"]]}, "strength_GPa": {"r²SCAN": 14.0, "PBEsol": 17.0, "RPBE": 11.3}, "r²SCAN_at_the_highest_stress": {"mean_sideways_stress_GPa": 9.2, "shear_stress_on_the_plane_GPa": 0.0}, "r²SCAN_structures": {"most_stretched_bond": {"atoms": "Cu–H", "length_A": {"at_0_percent": 2.03, "at_the_highest_stress": 2.54}, "its_nearer_atom_from_a_boundary_A": 0.0}, "roomiest_hole": {"at_0_percent": {"radius_to_the_nearest_nucleus_A": 2.0, "that_atom's_first_distance_from_a_boundary_A": 0}, "at_the_highest_stress": {"radius_to_the_nearest_nucleus_A": 2.3, "that_atom's_first_distance_from_a_boundary_A": 0}, "at_15_percent_not_fully_relaxed": {"radius_to_the_nearest_nucleus_A": 2.4, "that_atom's_first_distance_from_a_boundary_A": 0}}, "largest_sideways_slip_between_neighbours_A": {"at_the_highest_stress": 0.3, "at_15_percent_not_fully_relaxed": 1.6}}}, "result": {"strength_GPa": {"r²SCAN": 14.0, "PBEsol": 17.0, "RPBE": 11.3}, "change_from_the_clean_boundary_percent": {"r²SCAN": -26.9, "PBEsol": -20.4, "RPBE": -23.5}, "agreement": "The methods span 34% of the highest strength. In r²SCAN, PBEsol and RPBE it's weaker than the clean boundary."}, "structure": {"about": "The bicrystal at its highest stress, relaxed in r²SCAN, in Cartesian Å. Its boundaries began near 0.5 and 0.0 of its height.", "cell": [[3.583, 0.0, 0.0], [-1.791, 4.006, 0.0], [0.0, 0.0, 27.703]], "atoms": ["Cu -0.89 3.90 -0.03", "Cu 0.90 2.28 1.32", "Cu 2.69 0.70 2.17", "Cu -0.89 3.13 3.02", "Cu 0.90 1.54 3.86", "Cu 0.90 3.96 4.77", "Cu -0.90 2.38 5.62", "Cu 0.90 0.80 6.48", "Cu 0.90 3.22 7.37", "Cu 2.69 1.65 8.23", "Cu 0.90 0.07 9.08", "Cu 0.90 2.48 9.99", "Cu 2.69 0.90 10.82", "Cu -0.90 3.33 11.68", "Cu 0.90 1.74 12.53", "Cu 2.69 0.12 13.90", "Cu 0.90 1.73 15.18", "Cu -0.89 3.32 16.02", "Cu 2.69 0.88 16.88", "Cu 0.90 2.47 17.72", "Cu 0.90 0.05 18.62", "Cu 2.70 1.63 19.47", "Cu 0.91 3.21 20.34", "Cu 0.90 0.79 21.22", "Cu -0.89 2.37 22.08", "Cu 0.90 3.95 22.93", "Cu 0.91 1.53 23.84", "Cu -0.89 3.12 24.68", "Cu 2.70 0.69 25.53", "Cu 0.90 2.28 26.38", "H 0.90 0.63 13.85", "H 0.90 3.39 27.70"]}, "run_times": ["r²SCAN stresses of the perfect crystal, for its lattice, in VASP (1 atoms): 138 s on 16 vCPUs (AMD EPYC).", "PBEsol stresses of the perfect crystal, for its lattice, in VASP (1 atoms): 50 s on 16 vCPUs (AMD EPYC).", "RPBE stresses of the perfect crystal, for its lattice, in VASP (1 atoms): 86 s on 16 vCPUs (AMD EPYC).", "r²SCAN relaxation in VASP, 17 runs (30 to 32 atoms): 1,199 to 13,700 s each on 32 vCPUs (AMD EPYC, Intel Xeon).", "PBEsol relaxation in VASP, 24 runs (30 to 32 atoms): 342 to 4,851 s each on 32 vCPUs (AMD EPYC, Intel Xeon).", "RPBE relaxation in VASP, 22 runs (30 to 32 atoms): 472 to 3,682 s each on 32 vCPUs (AMD EPYC, Intel Xeon)."]}